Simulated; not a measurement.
{"series": "Fe clusters on bare CoSi₂(111), ending in a Si–Co–Si trilayer", "what_changes": "the number of atoms", "about": "These values are gathered from the members' own records, and the series may have further members that aren't given here. A pair of members is compared in the methods that have both. The methods disagree on it if two put it in opposite orders, each by more than any stated margin, and it's otherwise too close to tell if one is within that margin. Signs are counted likewise. A percentage is null where the mean size is within the margin. Agreement between methods doesn't show that they're right.", "quantities": [{"quantity": "binding of the last atom, against a lone adatom, in eV", "methods_and_checks": ["Slab DFT in our DFT code, on the lowest flat and heaped clusters that a search with learned potentials and DFT found. Each semilocal method relaxed those, and any hybrid's or VASP's values are single points. A positive binding is a gain. One that breaks or much stretches a bond of the slab counts as reacted, and is used only where no other was found, or where most clusters react. A cluster is heaped if an atom sits on top of others, or stands over 1.2 Å above one and clearly further from the slab, so an upright one counts. Any other is called flat, and can be tilted, puckered or even three-dimensional. Either may be a saddle. This method missed our own marks against measurements. In r²SCAN+rVV10, dimers' binding on metals had a median error of 47% (0.09 eV; always guessing the measured median gives 34%), too strong in 6 of 14, with the right sign in 10 of 11 changes over 0.1 eV. Lone atoms' binding, nearly all on metals, had a median error of 26% (0.53 eV; always guessing the measured median gives 15%), too strong in 21 of 26, with the right sign in 48 of 62 changes over 0.1 eV. Whether the flat cluster of six is the lower gave the observed wetting in 50 of 59 pairs, and wrongly said 'wets' in 9 and 'does not wet' in 0, while guessing that metals alone are wetted gets 50. No nitride, silica or passivated face was among these. The search can miss a form's lowest cluster, and the slab, its mesh or a sheet's cell can be too small. A search of twice the effort from another seed, on 25 random pairs whose surface mostly stays intact, ended over 0.1 eV lower for 8 of 129 structures and as much higher for 1 (by at most 1.2 eV, or 11% of that one's binding against free atoms). It found 6 forms that the first hadn't, and missed 3. With a denser mesh (and a metal one layer thicker) or a wider sheet, the binding per atom of 12 clusters of four against free atoms moved by at most 0.09 eV (2%). Heaped less flat moved by at most 0.11 eV (10% of its mean size), but for one case whose new search missed the lowest heap, by 2.0 eV."], "members": [{"member": "2 atoms", "r²SCAN+rVV10": -1.73, "RPBE": -1.53}, {"member": "3 atoms", "note": "Its flat form's atoms differ in height by 0.9 Å, so that form isn't a level layer.", "r²SCAN+rVV10": -0.32, "RPBE": -0.17}, {"member": "4 atoms", "note": "Its flat form's atoms differ in height by 1.1 Å, so that form isn't a level layer.", "r²SCAN+rVV10": -0.61, "RPBE": -0.36}, {"member": "5 atoms", "note": "Its flat form's atoms differ in height by 0.9 Å, so that form isn't a level layer.", "r²SCAN+rVV10": -1.67, "RPBE": -1.45}, {"member": "6 atoms", "note": "Its flat form's atoms differ in height by 1.1 Å, so that form isn't a level layer.", "r²SCAN+rVV10": -0.82, "RPBE": -0.61}], "agreement": {"margin": 0.05, "RPBE against r²SCAN+rVV10": {"on_each_member's_sign": {"agree": 5, "disagree": 0}, "on_each_pair's_order": {"agree": 10, "disagree": 0}, "mean_difference": 0.206, "mean_absolute_difference_as_percent_of_the_mean_size": 20.0, "mean_absolute_difference_in_changes_between_members_as_percent_of_their_mean_size": 5.7}}}, {"quantity": "energy per atom over the bulk metal, in eV", "methods_and_checks": ["Slab DFT in our DFT code, on the lowest flat and heaped clusters that a search with learned potentials and DFT found. Each semilocal method relaxed those, and any hybrid's or VASP's values are single points. A positive binding is a gain. One that breaks or much stretches a bond of the slab counts as reacted, and is used only where no other was found, or where most clusters react. A cluster is heaped if an atom sits on top of others, or stands over 1.2 Å above one and clearly further from the slab, so an upright one counts. Any other is called flat, and can be tilted, puckered or even three-dimensional. Either may be a saddle. This method missed our own marks against measurements. In r²SCAN+rVV10, dimers' binding on metals had a median error of 47% (0.09 eV; always guessing the measured median gives 34%), too strong in 6 of 14, with the right sign in 10 of 11 changes over 0.1 eV. Lone atoms' binding, nearly all on metals, had a median error of 26% (0.53 eV; always guessing the measured median gives 15%), too strong in 21 of 26, with the right sign in 48 of 62 changes over 0.1 eV. Whether the flat cluster of six is the lower gave the observed wetting in 50 of 59 pairs, and wrongly said 'wets' in 9 and 'does not wet' in 0, while guessing that metals alone are wetted gets 50. No nitride, silica or passivated face was among these. The search can miss a form's lowest cluster, and the slab, its mesh or a sheet's cell can be too small. A search of twice the effort from another seed, on 25 random pairs whose surface mostly stays intact, ended over 0.1 eV lower for 8 of 129 structures and as much higher for 1 (by at most 1.2 eV, or 11% of that one's binding against free atoms). It found 6 forms that the first hadn't, and missed 3. With a denser mesh (and a metal one layer thicker) or a wider sheet, the binding per atom of 12 clusters of four against free atoms moved by at most 0.09 eV (2%). Heaped less flat moved by at most 0.11 eV (10% of its mean size), but for one case whose new search missed the lowest heap, by 2.0 eV."], "members": [{"member": "2 atoms", "r²SCAN+rVV10": 0.2, "RPBE": 0.21}, {"member": "3 atoms", "note": "Its flat form's atoms differ in height by 0.9 Å, so that form isn't a level layer.", "r²SCAN+rVV10": 0.02, "RPBE": 0.01}, {"member": "4 atoms", "note": "Its flat form's atoms differ in height by 1.1 Å, so that form isn't a level layer.", "r²SCAN+rVV10": 0.0, "RPBE": -0.04}, {"member": "5 atoms", "note": "Its flat form's atoms differ in height by 0.9 Å, so that form isn't a level layer.", "r²SCAN+rVV10": 0.2, "RPBE": 0.15}, {"member": "6 atoms", "note": "Its flat form's atoms differ in height by 1.1 Å, so that form isn't a level layer.", "r²SCAN+rVV10": 0.19, "RPBE": 0.13}], "agreement": {"margin": 0.04, "RPBE against r²SCAN+rVV10": {"on_each_member's_sign": {"agree": 3, "disagree": 0, "too_close_to_tell": 2}, "on_each_pair's_order": {"agree": 6, "disagree": 0, "too_close_to_tell": 4}, "mean_difference": -0.03, "mean_absolute_difference_as_percent_of_the_mean_size": 27.9, "mean_absolute_difference_in_changes_between_members_as_percent_of_their_mean_size": 31.0}}}, {"quantity": "heaped less flat, for the whole cluster (positive if flat is lower), in eV", "methods_and_checks": ["Slab DFT in our DFT code, on the lowest flat and heaped clusters that a search with learned potentials and DFT found. Each semilocal method relaxed those, and any hybrid's or VASP's values are single points. A positive binding is a gain. One that breaks or much stretches a bond of the slab counts as reacted, and is used only where no other was found, or where most clusters react. A cluster is heaped if an atom sits on top of others, or stands over 1.2 Å above one and clearly further from the slab, so an upright one counts. Any other is called flat, and can be tilted, puckered or even three-dimensional. Either may be a saddle. This method missed our own marks against measurements. In r²SCAN+rVV10, dimers' binding on metals had a median error of 47% (0.09 eV; always guessing the measured median gives 34%), too strong in 6 of 14, with the right sign in 10 of 11 changes over 0.1 eV. Lone atoms' binding, nearly all on metals, had a median error of 26% (0.53 eV; always guessing the measured median gives 15%), too strong in 21 of 26, with the right sign in 48 of 62 changes over 0.1 eV. Whether the flat cluster of six is the lower gave the observed wetting in 50 of 59 pairs, and wrongly said 'wets' in 9 and 'does not wet' in 0, while guessing that metals alone are wetted gets 50. No nitride, silica or passivated face was among these. The search can miss a form's lowest cluster, and the slab, its mesh or a sheet's cell can be too small. A search of twice the effort from another seed, on 25 random pairs whose surface mostly stays intact, ended over 0.1 eV lower for 8 of 129 structures and as much higher for 1 (by at most 1.2 eV, or 11% of that one's binding against free atoms). It found 6 forms that the first hadn't, and missed 3. With a denser mesh (and a metal one layer thicker) or a wider sheet, the binding per atom of 12 clusters of four against free atoms moved by at most 0.09 eV (2%). Heaped less flat moved by at most 0.11 eV (10% of its mean size), but for one case whose new search missed the lowest heap, by 2.0 eV."], "members": [{"member": "4 atoms", "note": "Its flat form's atoms differ in height by 1.1 Å, so that form isn't a level layer.", "r²SCAN+rVV10": 3.17, "RPBE": 2.94}, {"member": "5 atoms", "note": "Its flat form's atoms differ in height by 0.9 Å, so that form isn't a level layer.", "r²SCAN+rVV10": 1.79, "RPBE": 1.68}, {"member": "6 atoms", "note": "Its flat form's atoms differ in height by 1.1 Å, so that form isn't a level layer.", "r²SCAN+rVV10": 0.9, "RPBE": 0.87}], "agreement": {"margin": 0.05, "RPBE against r²SCAN+rVV10": {"on_each_member's_sign": {"agree": 3, "disagree": 0}, "on_each_pair's_order": {"agree": 3, "disagree": 0}, "mean_difference": -0.123, "mean_absolute_difference_as_percent_of_the_mean_size": 6.3, "mean_absolute_difference_in_changes_between_members_as_percent_of_their_mean_size": 8.8}}}]}